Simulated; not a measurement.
{"series": "Paramagnetic Ti on a cation's site, where that cation's formal charge and the defect's charge add to +6, with S = 1", "what_changes": "the host or the site, and with them perhaps the atom that holds the spin", "about": "These values are gathered from the members' own records, and the series may have further members that aren't given here. A pair of members is compared in the methods that have both. The methods disagree on it if two put it in opposite orders, each by more than any stated margin, and it's otherwise too close to tell if one is within that margin. Signs are counted likewise. A percentage is null where the mean size is within the margin. Agreement between methods doesn't show that they're right.", "quantities": [{"quantity": "the isotropic hyperfine coupling of ⁴⁷Ti, in MHz", "methods_and_checks": ["These are calculated by DFT in VASP, in HSE06, a dielectric-dependent PBE0, r²SCAN and PBEsol, all at HSE06's static structure, with no spin–orbit coupling. Even in the hybrids, a small isotropic part can be off by tens of per cent or more for that reason, as each record's tests on radicals show. Each cell has one k-point. For the same spin density a coupling goes as 1/S. Against measured couplings, HSE06's median error in size was 7% for nuclei other than transition-metal guests' own, which passed our check, and 39% for those, which missed it: d³ and d⁵ ions were too small, and the d⁷ and d⁸ ions of Co, Ni and Cu too large."], "members": [{"member": "Ti_Hf(+2) in Hf₀.₅Zr₀.₅O₂ in hafnia's polar orthorhombic form, with Hf and Zr in alternate (001) planes", "note": "a small coupling of Zr is rough; the PAW file's error in its metal's a is large; perhaps not the lowest state", "HSE06": 3.49, "DD-PBE0": 3.33, "r²SCAN": 4.96, "PBEsol": 2.68}, {"member": "Ti_Hf(+2) in polar orthorhombic HfO₂", "note": "its own record has a further note; the PAW file's error in its metal's a is large; perhaps not the lowest state", "HSE06": 3.37, "DD-PBE0": 3.24, "r²SCAN": 4.77, "PBEsol": 2.56}, {"member": "Ti_Zr(+2) in monoclinic ZrO₂", "note": "a small coupling of Zr is rough; the PAW file's error in its metal's a is large; perhaps not the lowest state", "HSE06": 3.26, "DD-PBE0": 3.14, "r²SCAN": 4.93, "PBEsol": 2.58}], "agreement": {"margin": 1.0, "all methods": {"on_each_member's_sign": {"agree": 3, "disagree": 0}, "on_each_pair's_order": {"agree": 0, "disagree": 0, "too_close_to_tell": 3}}, "DD-PBE0 against HSE06": {"on_each_member's_sign": {"agree": 3, "disagree": 0}, "on_each_pair's_order": {"agree": 0, "disagree": 0, "too_close_to_tell": 3}, "mean_difference": -0.137, "mean_absolute_difference_as_percent_of_the_mean_size": 4.1, "mean_absolute_difference_in_changes_between_members_as_percent_of_their_mean_size": null}, "r²SCAN against HSE06": {"on_each_member's_sign": {"agree": 3, "disagree": 0}, "on_each_pair's_order": {"agree": 0, "disagree": 0, "too_close_to_tell": 3}, "mean_difference": 1.51, "mean_absolute_difference_as_percent_of_the_mean_size": 44.9, "mean_absolute_difference_in_changes_between_members_as_percent_of_their_mean_size": null}, "PBEsol against HSE06": {"on_each_member's_sign": {"agree": 3, "disagree": 0}, "on_each_pair's_order": {"agree": 0, "disagree": 0, "too_close_to_tell": 3}, "mean_difference": -0.767, "mean_absolute_difference_as_percent_of_the_mean_size": 22.7, "mean_absolute_difference_in_changes_between_members_as_percent_of_their_mean_size": null}}}, {"quantity": "the net spin in the space that is nearer to the guest than to any other atom, in electrons", "methods_and_checks": ["These are calculated by DFT in VASP, in HSE06, a dielectric-dependent PBE0, r²SCAN and PBEsol, all at HSE06's static structure, with no spin–orbit coupling. Even in the hybrids, a small isotropic part can be off by tens of per cent or more for that reason, as each record's tests on radicals show. Each cell has one k-point. For the same spin density a coupling goes as 1/S. Against measured couplings, HSE06's median error in size was 7% for nuclei other than transition-metal guests' own, which passed our check, and 39% for those, which missed it: d³ and d⁵ ions were too small, and the d⁷ and d⁸ ions of Co, Ni and Cu too large."], "members": [{"member": "Ti_Hf(+2) in Hf₀.₅Zr₀.₅O₂ in hafnia's polar orthorhombic form, with Hf and Zr in alternate (001) planes", "note": "a small coupling of Zr is rough; the PAW file's error in its metal's a is large; perhaps not the lowest state", "HSE06": -0.06, "DD-PBE0": -0.056, "r²SCAN": -0.053, "PBEsol": -0.041}, {"member": "Ti_Hf(+2) in polar orthorhombic HfO₂", "note": "its own record has a further note; the PAW file's error in its metal's a is large; perhaps not the lowest state", "HSE06": -0.058, "DD-PBE0": -0.055, "r²SCAN": -0.052, "PBEsol": -0.04}, {"member": "Ti_Zr(+2) in monoclinic ZrO₂", "note": "a small coupling of Zr is rough; the PAW file's error in its metal's a is large; perhaps not the lowest state", "HSE06": -0.06, "DD-PBE0": -0.059, "r²SCAN": -0.057, "PBEsol": -0.046}], "agreement": {"margin": 0.02, "all methods": {"on_each_member's_sign": {"agree": 3, "disagree": 0}, "on_each_pair's_order": {"agree": 0, "disagree": 0, "too_close_to_tell": 3}}, "DD-PBE0 against HSE06": {"on_each_member's_sign": {"agree": 3, "disagree": 0}, "on_each_pair's_order": {"agree": 0, "disagree": 0, "too_close_to_tell": 3}, "mean_difference": 0.00267, "mean_absolute_difference_as_percent_of_the_mean_size": 4.5, "mean_absolute_difference_in_changes_between_members_as_percent_of_their_mean_size": null}, "r²SCAN against HSE06": {"on_each_member's_sign": {"agree": 3, "disagree": 0}, "on_each_pair's_order": {"agree": 0, "disagree": 0, "too_close_to_tell": 3}, "mean_difference": 0.00533, "mean_absolute_difference_as_percent_of_the_mean_size": 9.0, "mean_absolute_difference_in_changes_between_members_as_percent_of_their_mean_size": null}, "PBEsol against HSE06": {"on_each_member's_sign": {"agree": 3, "disagree": 0}, "on_each_pair's_order": {"agree": 0, "disagree": 0, "too_close_to_tell": 3}, "mean_difference": 0.017, "mean_absolute_difference_as_percent_of_the_mean_size": 28.7, "mean_absolute_difference_in_changes_between_members_as_percent_of_their_mean_size": null}}}]}